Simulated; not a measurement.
{"series": "Guests on sites of Cu at the top of the slip by 1/6[1 1 -2] on (1 1 1) in fcc Cu", "what_changes": "the guest", "about": "These values are gathered from the members' own records, and the series may have further members that aren't given here. A pair of members is compared in the methods that have both. The methods disagree on it if two put it in opposite orders, each by more than any stated margin, and it's otherwise too close to tell if one is within that margin. Signs are counted likewise. A percentage is null where the mean size is within the margin. Agreement between methods doesn't show that they're right.", "quantities": [{"quantity": "the segregation energy on the site nearest the fault's middle, in eV", "methods_and_checks": ["Each energy is against a site far from the fault, and is negative where the fault binds the guest. r²SCAN relaxed a member in our DFT code, with plane waves and PAW, and any other functional is a single point on that structure, scaled to its own volume but for HSE06 and TASK. These segregation energies haven't been checked against measurements."], "members": [{"member": "a vacancy of Cu", "r2SCAN": -0.059, "PBEsol": -0.058, "RPBE": -0.052}, {"member": "Li on a site of Cu", "r2SCAN": -0.035, "PBEsol": -0.034, "RPBE": -0.03}, {"member": "Be on a site of Cu", "r2SCAN": -0.018, "PBEsol": -0.02, "RPBE": -0.013}, {"member": "Mg on a site of Cu", "r2SCAN": -0.075, "PBEsol": -0.079, "RPBE": -0.064}, {"member": "Al on a site of Cu", "r2SCAN": -0.034, "PBEsol": -0.042, "RPBE": -0.023, "r2SCAN in VASP": -0.032}, {"member": "Si on a site of Cu", "r2SCAN": -0.062, "PBEsol": -0.069, "RPBE": -0.053}, {"member": "P on a site of Cu", "r2SCAN": -0.14, "PBEsol": -0.138, "RPBE": -0.117}, {"member": "S on a site of Cu", "r2SCAN": -0.188, "PBEsol": -0.179, "RPBE": -0.154}, {"member": "Cl on a site of Cu", "r2SCAN": -0.219, "PBEsol": -0.205, "RPBE": -0.185}, {"member": "Ca on a site of Cu", "r2SCAN": -0.202, "PBEsol": -0.2, "RPBE": -0.181}, {"member": "Sc on a site of Cu", "r2SCAN": -0.12, "PBEsol": -0.121, "RPBE": -0.102}, {"member": "Ti on a site of Cu", "r2SCAN": -0.037, "PBEsol": -0.039, "RPBE": -0.024}, {"member": "V on a site of Cu", "r2SCAN": -0.021, "PBEsol": 0.0, "RPBE": -0.004}, {"member": "Cr on a site of Cu", "r2SCAN": -0.037, "PBEsol": -0.016, "RPBE": -0.02}, {"member": "Mn on a site of Cu", "r2SCAN": -0.032, "PBEsol": -0.011, "RPBE": -0.014}, {"member": "Fe on a site of Cu", "r2SCAN": -0.011, "PBEsol": 0.026, "RPBE": 0.02}, {"member": "Co on a site of Cu", "r2SCAN": 0.037, "PBEsol": 0.045, "RPBE": 0.036}, {"member": "Ni on a site of Cu", "r2SCAN": 0.03, "PBEsol": 0.031, "RPBE": 0.028}, {"member": "Zn on a site of Cu", "r2SCAN": -0.029, "PBEsol": -0.033, "RPBE": -0.026}, {"member": "Ga on a site of Cu", "r2SCAN": -0.051, "PBEsol": -0.058, "RPBE": -0.043}, {"member": "Ge on a site of Cu", "r2SCAN": -0.088, "PBEsol": -0.094, "RPBE": -0.073}, {"member": "As on a site of Cu", "r2SCAN": -0.137, "PBEsol": -0.138, "RPBE": -0.111}, {"member": "Se on a site of Cu", "r2SCAN": -0.188, "PBEsol": -0.182, "RPBE": -0.154}, {"member": "Y on a site of Cu", "r2SCAN": -0.22, "PBEsol": -0.221, "RPBE": -0.191}, {"member": "Zr on a site of Cu", "r2SCAN": -0.137, "PBEsol": -0.141, "RPBE": -0.112}, {"member": "Nb on a site of Cu", "r2SCAN": -0.057, "PBEsol": -0.062, "RPBE": -0.036}, {"member": "Mo on a site of Cu", "r2SCAN": -0.004, "PBEsol": -0.006, "RPBE": 0.013}, {"member": "Ru on a site of Cu", "r2SCAN": 0.016, "PBEsol": 0.017, "RPBE": 0.029}, {"member": "Rh on a site of Cu", "r2SCAN": -0.003, "PBEsol": -0.001, "RPBE": 0.008}, {"member": "Pd on a site of Cu", "r2SCAN": -0.034, "PBEsol": -0.03, "RPBE": -0.023}, {"member": "Ag on a site of Cu", "r2SCAN": -0.07, "PBEsol": -0.068, "RPBE": -0.059}, {"member": "Cd on a site of Cu", "r2SCAN": -0.1, "PBEsol": -0.102, "RPBE": -0.088}, {"member": "In on a site of Cu", "r2SCAN": -0.119, "PBEsol": -0.125, "RPBE": -0.102}, {"member": "Sb on a site of Cu", "r2SCAN": -0.172, "PBEsol": -0.179, "RPBE": -0.143}, {"member": "Te on a site of Cu", "r2SCAN": -0.218, "PBEsol": -0.218, "RPBE": -0.182}, {"member": "La on a site of Cu", "r2SCAN": -0.305, "PBEsol": -0.308, "RPBE": -0.265}, {"member": "Hf on a site of Cu", "r2SCAN": -0.12, "PBEsol": -0.126, "RPBE": -0.1}, {"member": "Ta on a site of Cu", "r2SCAN": -0.049, "PBEsol": -0.056, "RPBE": -0.03}, {"member": "W on a site of Cu", "r2SCAN": 0.005, "PBEsol": 0.0, "RPBE": 0.023}, {"member": "Re on a site of Cu", "r2SCAN": 0.031, "PBEsol": 0.029, "RPBE": 0.048}, {"member": "Os on a site of Cu", "r2SCAN": 0.029, "PBEsol": 0.028, "RPBE": 0.045}, {"member": "Ir on a site of Cu", "r2SCAN": 0.007, "PBEsol": 0.007, "RPBE": 0.023}, {"member": "Pt on a site of Cu", "r2SCAN": -0.027, "PBEsol": -0.026, "RPBE": -0.012}, {"member": "Au on a site of Cu", "r2SCAN": -0.068, "PBEsol": -0.068, "RPBE": -0.054}, {"member": "Pb on a site of Cu", "r2SCAN": -0.186, "PBEsol": -0.195, "RPBE": -0.162}, {"member": "Bi on a site of Cu", "r2SCAN": -0.226, "PBEsol": -0.234, "RPBE": -0.193}], "agreement": {"margin": 0.01, "all methods": {"on_each_member's_sign": {"agree": 40, "disagree": 1, "too_close_to_tell": 5}, "on_each_pair's_order": {"agree": 906, "disagree": 3, "too_close_to_tell": 126}}, "PBEsol against r2SCAN": {"on_each_member's_sign": {"agree": 40, "disagree": 1, "too_close_to_tell": 5}, "on_each_pair's_order": {"agree": 930, "disagree": 2, "too_close_to_tell": 103}, "mean_difference": 0.000957, "mean_absolute_difference_as_percent_of_the_mean_size": 6.5, "mean_absolute_difference_in_changes_between_members_as_percent_of_their_mean_size": 9.2}, "RPBE against r2SCAN": {"on_each_member's_sign": {"agree": 40, "disagree": 1, "too_close_to_tell": 5}, "on_each_pair's_order": {"agree": 925, "disagree": 0, "too_close_to_tell": 110}, "mean_difference": 0.0178, "mean_absolute_difference_as_percent_of_the_mean_size": 20.4, "mean_absolute_difference_in_changes_between_members_as_percent_of_their_mean_size": 11.8}}}, {"quantity": "the segregation energy on the next site, 3.1 Å from the fault's middle, in eV", "methods_and_checks": ["Each energy is against a site far from the fault, and is negative where the fault binds the guest. r²SCAN relaxed a member in our DFT code, with plane waves and PAW, and any other functional is a single point on that structure, scaled to its own volume but for HSE06 and TASK. These segregation energies haven't been checked against measurements."], "members": [{"member": "a vacancy of Cu", "r2SCAN": -0.002, "PBEsol": 0.0, "RPBE": -0.001}, {"member": "Li on a site of Cu", "r2SCAN": -0.003, "PBEsol": -0.002, "RPBE": -0.003}, {"member": "Be on a site of Cu", "r2SCAN": -0.002, "PBEsol": -0.004, "RPBE": -0.002}, {"member": "Mg on a site of Cu", "r2SCAN": -0.012, "PBEsol": -0.013, "RPBE": -0.01}, {"member": "Al on a site of Cu", "r2SCAN": -0.012, "PBEsol": -0.014, "RPBE": -0.008, "r2SCAN in VASP": -0.01}, {"member": "Si on a site of Cu", "r2SCAN": -0.021, "PBEsol": -0.023, "RPBE": -0.014}, {"member": "P on a site of Cu", "r2SCAN": -0.029, "PBEsol": -0.032, "RPBE": -0.021}, {"member": "S on a site of Cu", "r2SCAN": -0.035, "PBEsol": -0.037, "RPBE": -0.026}, {"member": "Cl on a site of Cu", "r2SCAN": -0.036, "PBEsol": -0.037, "RPBE": -0.028}, {"member": "Ca on a site of Cu", "r2SCAN": -0.044, "PBEsol": -0.042, "RPBE": -0.039}, {"member": "Sc on a site of Cu", "r2SCAN": -0.029, "PBEsol": -0.029, "RPBE": -0.023}, {"member": "Ti on a site of Cu", "r2SCAN": -0.015, "PBEsol": -0.016, "RPBE": -0.01}, {"member": "V on a site of Cu", "r2SCAN": -0.008, "PBEsol": -0.007, "RPBE": -0.004}, {"member": "Cr on a site of Cu", "r2SCAN": -0.01, "PBEsol": -0.008, "RPBE": -0.006}, {"member": "Mn on a site of Cu", "r2SCAN": -0.009, "PBEsol": -0.006, "RPBE": -0.005}, {"member": "Fe on a site of Cu", "r2SCAN": -0.006, "PBEsol": 0.0, "RPBE": 0.0}, {"member": "Co on a site of Cu", "r2SCAN": 0.0, "PBEsol": 0.002, "RPBE": 0.003}, {"member": "Ni on a site of Cu", "r2SCAN": 0.0, "PBEsol": 0.001, "RPBE": 0.001}, {"member": "Zn on a site of Cu", "r2SCAN": -0.004, "PBEsol": -0.005, "RPBE": -0.003}, {"member": "Ga on a site of Cu", "r2SCAN": -0.01, "PBEsol": -0.013, "RPBE": -0.007}, {"member": "Ge on a site of Cu", "r2SCAN": -0.021, "PBEsol": -0.024, "RPBE": -0.014}, {"member": "As on a site of Cu", "r2SCAN": -0.03, "PBEsol": -0.033, "RPBE": -0.022}, {"member": "Se on a site of Cu", "r2SCAN": -0.039, "PBEsol": -0.04, "RPBE": -0.029}, {"member": "Y on a site of Cu", "r2SCAN": -0.057, "PBEsol": -0.055, "RPBE": -0.048}, {"member": "Zr on a site of Cu", "r2SCAN": -0.036, "PBEsol": -0.036, "RPBE": -0.026}, {"member": "Nb on a site of Cu", "r2SCAN": -0.017, "PBEsol": -0.018, "RPBE": -0.009}, {"member": "Mo on a site of Cu", "r2SCAN": -0.005, "PBEsol": -0.006, "RPBE": 0.001}, {"member": "Ru on a site of Cu", "r2SCAN": 0.001, "PBEsol": 0.001, "RPBE": 0.005}, {"member": "Rh on a site of Cu", "r2SCAN": -0.001, "PBEsol": 0.0, "RPBE": 0.002}, {"member": "Pd on a site of Cu", "r2SCAN": -0.002, "PBEsol": -0.001, "RPBE": 0.0}, {"member": "Ag on a site of Cu", "r2SCAN": -0.006, "PBEsol": -0.005, "RPBE": -0.004}, {"member": "Cd on a site of Cu", "r2SCAN": -0.012, "PBEsol": -0.013, "RPBE": -0.01}, {"member": "In on a site of Cu", "r2SCAN": -0.02, "PBEsol": -0.022, "RPBE": -0.015}, {"member": "Sb on a site of Cu", "r2SCAN": -0.041, "PBEsol": -0.044, "RPBE": -0.03}, {"member": "Te on a site of Cu", "r2SCAN": -0.052, "PBEsol": -0.054, "RPBE": -0.039}, {"member": "La on a site of Cu", "r2SCAN": -0.088, "PBEsol": -0.087, "RPBE": -0.076}, {"member": "Hf on a site of Cu", "r2SCAN": -0.034, "PBEsol": -0.034, "RPBE": -0.025}, {"member": "Ta on a site of Cu", "r2SCAN": -0.019, "PBEsol": -0.021, "RPBE": -0.011}, {"member": "W on a site of Cu", "r2SCAN": -0.008, "PBEsol": -0.009, "RPBE": -0.002}, {"member": "Re on a site of Cu", "r2SCAN": 0.0, "PBEsol": -0.002, "RPBE": 0.004}, {"member": "Os on a site of Cu", "r2SCAN": 0.001, "PBEsol": 0.0, "RPBE": 0.005}, {"member": "Ir on a site of Cu", "r2SCAN": -0.001, "PBEsol": -0.001, "RPBE": 0.002}, {"member": "Pt on a site of Cu", "r2SCAN": -0.002, "PBEsol": -0.002, "RPBE": 0.0}, {"member": "Au on a site of Cu", "r2SCAN": -0.005, "PBEsol": -0.005, "RPBE": -0.003}, {"member": "Pb on a site of Cu", "r2SCAN": -0.036, "PBEsol": -0.039, "RPBE": -0.029}, {"member": "Bi on a site of Cu", "r2SCAN": -0.05, "PBEsol": -0.053, "RPBE": -0.039}], "agreement": {"margin": 0.01, "all methods": {"on_each_member's_sign": {"agree": 19, "disagree": 0, "too_close_to_tell": 27}, "on_each_pair's_order": {"agree": 588, "disagree": 0, "too_close_to_tell": 447}}, "PBEsol against r2SCAN": {"on_each_member's_sign": {"agree": 24, "disagree": 0, "too_close_to_tell": 22}, "on_each_pair's_order": {"agree": 635, "disagree": 0, "too_close_to_tell": 400}, "mean_difference": -0.000457, "mean_absolute_difference_as_percent_of_the_mean_size": 8.4, "mean_absolute_difference_in_changes_between_members_as_percent_of_their_mean_size": 10.3}, "RPBE against r2SCAN": {"on_each_member's_sign": {"agree": 19, "disagree": 0, "too_close_to_tell": 27}, "on_each_pair's_order": {"agree": 593, "disagree": 0, "too_close_to_tell": 442}, "mean_difference": 0.00541, "mean_absolute_difference_as_percent_of_the_mean_size": 28.6, "mean_absolute_difference_in_changes_between_members_as_percent_of_their_mean_size": 18.6}}}]}